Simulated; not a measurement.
{"reaction": "SiH2ClOCH3 + CH3OH → SiH2(OCH3)2 + HCl", "what": "Protolysis in the gas: the CH3O of CH3OH takes the place of Cl on Si, and that leaves with its H.", "about": "One reaction of two uncharged molecules in the gas. The first is a precursor for atomic layer or chemical vapour deposition, a fragment of one or the product of its earlier exchanges, and the other a co-reactant, etchant, by-product or radical that it may meet. Such reactions run where doses overlap, and are only analogues of those on a surface. The reaction was listed by rule, so the same pair may react faster in another way, and its molecules may never have been made. Each is taken as a monomer, though some, such as BH3 and many of Al's, dimerise. Formulas show which atoms are joined, and no multiple bonds.", "method": {"program": "PySCF 2.15.1, in Gaussian basis sets with density fitting. Elements beyond Kr have scalar-relativistic core potentials, and lighter ones no relativity.", "search": "The learned potential OrbMol-v2 searched each molecule's shapes, conformers and spins. It sought the path from random guesses with the bonds half made, and by drawing the free molecules together, and followed each saddle down on both sides. Isomers of one complex are taken to interconvert freely.", "structures": "The lowest few forms of each molecule and the lowest path's saddles were relaxed in ωB97X-D3(BJ), in def2-TZVP with def2-SVP on C and H. So were that path's intermediates, and the reactants' complex and the deepest one where the potential binds them by over 34 kJ/mol, in one whole spin. That functional also gave the harmonic vibrations (by finite differences), the dipoles, the Mayer bond orders and the Hirshfeld charges, whose free atoms are spherical, spin-restricted Hartree–Fock ones.", "energies": "Single points on those structures in def2-TZVPD, with no counterpoise correction. ωB97M-V is the main method, and each molecule has the spin that is lowest in it. Open shells are unrestricted, and so is a singlet saddle, pair's complex or molecule with a partly filled d shell, where ωB97X-D3(BJ) finds that lower. Those states were tested for stability only in that functional, from which the others start. The d⁰ molecules of Cr, Ru and Os were tested too, unless a doubt says otherwise, but are taken as open shells only where all four functionals prefer that by 8 kJ/mol or more, since exact exchange favours it. Other singlet molecules are restricted and untested. r²SCAN has no exact exchange, and usually puts barriers too low. Spin–orbit coupling is left out, but for the levels of free O, OH and halogen atoms, which are from separate first-order PBE0 runs in our DFT code.", "CCSD(T)": "On restricted Hartree–Fock orbitals with a frozen core, in def2-TZVPP, plus MP2's change on going to def2-QZVPP. It isn't extrapolated to a complete basis. Transition metals' outer s and p shells, and the d shells of Ga to Br and In to I, are correlated in these valence bases with no counterpoise correction, which overbinds their saddles and complexes (by up to 26 kJ/mol, or 39%, in a few tests in MP2).", "thermal_terms": "Ideal gases at 1 bar, of rigid rotors with unscaled harmonic vibrations, each in one conformer. The entropy of modes under about 100 cm⁻¹ is damped by Grimme's formula. All the methods share these terms.", "rates": "Transition-state theory from the free reactants over each saddle, with Eckart's tunnelling. That is in series with their meeting, as hard spheres 5 Å across, and with the products' parting, by detailed balance with such a meeting (or for a single product, with its falling apart at kT/h). They're forward rates, in the limit of high pressure, with any complex in a steady state. An error of 10 kJ/mol changes one eightfold at 300 °C. The shared entropies' error can be tenfold too, and isn't in the spread."}, "known_errors": ["Against measurements on small molecules, ωB97M-V missed three of our five marks. Its reaction enthalpies are off by 7 kJ/mol on average (8%) in 27 cases with no transition metal, which passed, and by 20 (24%) in 14 with one, which missed. Its 16 rates of abstraction are off threefold on average, which passed. Its 12 other rates are off twentyfold, and their changes between like cases by 106%, which missed. The worst are its only two of transition metals: Ti(NMe2)4 with NH3 is ten million times too slow, for no known reason, and Fe(CO)4 with H2, which changes spin, 20,000 times too fast. Its 20 activation energies are off by 7 kJ/mol (42%), which missed. In that order CCSD(T), which lacks that Ti case, is off by 6%, 16%, elevenfold, eightfold and 21%. Four more cases have no calculated rate. Nearly all the rates are of silanes and germanes, and none is of Mo, W, Ru, Rh or Ir, nor of an exchange between centres, a silylation, an addition to an oxo or a transfer of O.", "In 47 random cases with a rate, most of them small, a separate search from other random starts gave one over ten times higher in 1 (2%), by 300,000 times, and over ten times lower in 2.", "DFT refines only the potential's lowest saddle for a stage, unless that fails. "], "molecules": {"SiH2ClOCH3": {"spin": "singlet", "reacting_bonds": ["Si–Cl 2.06 Å, order 1.13"], "charges_e": ["Si +0.41"], "dipole_D": 1.58, "symmetry_number": 1}, "CH3OH": {"spin": "singlet", "reacting_bonds": ["H–O 0.96 Å, order 0.98"], "dipole_D": 1.78, "symmetry_number": 1}, "SiH2(OCH3)2": {"spin": "singlet", "reacting_bonds": ["Si–O 1.64 Å, order 1.16"], "charges_e": ["Si +0.44"], "dipole_D": 1.22, "symmetry_number": 2}, "HCl": {"spin": "singlet", "reacting_bonds": ["H–Cl 1.28 Å, order 0.99"], "dipole_D": 1.26, "symmetry_number": 1}}, "reaction_enthalpy_at_298_K_kJ_mol": {"ωB97M-V": -8.8, "PW6B95-D3(BJ)": -5.9, "PBE0-D3(BJ)": -2.2, "r²SCAN-D4": -7.0, "CCSD(T)": -11.2, "range": "9.0 kJ/mol, of values near zero", "signs": "agree"}, "of_which_zero_point_kJ_mol": -9.4, "reaction_entropy_at_298_K_J_mol_K": -23.6, "ωB97M-V_reaction_free_energy_at_1_bar_kJ_mol": {"100 °C": 0.5, "200 °C": 3.4, "300 °C": 6.3, "400 °C": 9.3}, "paths": [{"whole_spin": "singlet", "tries": 176, "path": "The lowest found. A lower one may exist.", "stages": [{"saddle_between": "the reactants' complex and the products' complex, by descents on the potential, whose saddle is like this one", "imaginary_mode_cm-1": "94i", "enthalpy_over_the_free_reactants_at_298_K_kJ_mol": {"ωB97M-V": 41.6, "PW6B95-D3(BJ)": 44.2, "PBE0-D3(BJ)": 40.5, "r²SCAN-D4": 37.6, "CCSD(T)": 47.3, "range": "9.7 kJ/mol, 23% of their mean size", "signs": "agree"}, "of_which_zero_point_kJ_mol": 4.9, "entropy_at_298_K_J_mol_K": -177.9, "parting": ["Si–Cl 2.53 Å, order 0.56", "H–O 1.03 Å, order 0.75"], "forming": ["Si–O 1.83 Å, order 0.69", "H–Cl 1.85 Å, order 0.28"], "charge_on_the_first_reactants_atoms_e": -0.26, "structure_Å": "C 0.00 0.00 0.00; H 0.49 -0.30 0.94; H 0.10 1.10 -0.11; H 0.53 -0.48 -0.84; O -1.36 -0.40 0.05; Si -2.27 -0.57 -1.33; H -3.46 -1.19 -0.75; H -1.32 -1.16 -2.29; Cl -3.73 -0.31 -3.37; C -2.99 2.06 -0.57; H -4.06 1.83 -0.41; H -2.87 3.11 -0.87; H -2.42 1.85 0.34; O -2.46 1.22 -1.62; H -3.06 1.15 -2.45"}]}], "rates": {"°C": [100, 200, 300, 400], "log10_rate_constant_cm3_per_molecule_and_s": {"ωB97M-V": [-21.6, -20.1, -19.2, -18.5], "PW6B95-D3(BJ)": [-21.9, -20.4, -19.4, -18.7], "PBE0-D3(BJ)": [-21.4, -20.0, -19.1, -18.4], "r²SCAN-D4": [-21.0, -19.7, -18.8, -18.2], "CCSD(T)": [-22.3, -20.8, -19.7, -19.0], "range": [1.3, 1.1, 0.9, 0.8]}, "ωB97M-V_log10_chance_per_collision": [-12.2, -10.9, -9.9, -9.3], "ωB97M-V_limited_at_300_°C_by": "a saddle", "ωB97M-V_tunnelling_factor_at_the_highest_saddle": [1.0, 1.0, 1.0, 1.0]}, "doubts": ["Some of these results are doubtful; see the notes after them."], "notes_on_the_results": {"doubts": ["On the potential the singlet saddle's descent towards the reactants stops in a strained form, about 40 kJ/mol over them. The way between the two wasn't sought, so the barrier may be higher."]}, "run_times": ["search over shapes, conformers and spins, with the learned potential OrbMol-v2, 4 runs (2 to 13 atoms): 10 to 36 s each on 4 vCPUs (AMD EPYC).", "ωB97X-D3(BJ) relaxations and vibrations, and single points in four functionals, in PySCF, 3 runs (2 to 9 atoms): 8 to 140 s each on 4 vCPUs (AMD EPYC).", "ωB97X-D3(BJ) relaxations and vibrations, and single points in four functionals, in PySCF (13 atoms): 249 s on 8 vCPUs (Intel Xeon).", "search for a reaction's path, with the learned potential OrbMol-v2, 2 runs (15 atoms): 347 to 429 s each on 16 vCPUs (AMD EPYC).", "ωB97X-D3(BJ) saddle search and vibrations, and single points in four functionals, in PySCF (15 atoms): 453 s on 8 vCPUs (AMD EPYC).", "CCSD(T) in a triple-zeta basis, and MP2 in that and a quadruple-zeta one, in PySCF (15 atoms): 1,180 s on 16 vCPUs (AMD EPYC).", "CCSD(T) in a triple-zeta basis, and MP2 in that and a quadruple-zeta one, in PySCF, 2 runs (9 to 13 atoms): 171 to 562 s each on 8 vCPUs (AMD EPYC).", "CCSD(T) in a triple-zeta basis, and MP2 in that and a quadruple-zeta one, in PySCF, 2 runs (2 to 6 atoms): 4 to 21 s each on 4 vCPUs (AMD EPYC)."]}